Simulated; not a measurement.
{"material": "amorphous Si₁₈Ge₁₄Se₆₈", "family": "chalcogenide glasses", "design": {"Ge": 14, "As": 0, "Sb": 0, "Si": 18, "Ga": 0, "chalcogens": {"Se": 100}}, "nominal_atomic_percent": {"Si": 18, "Ge": 14, "Se": 68.0}, "method": "One small cell of this glass, which a learned potential quenched from the melt. r²SCAN-D3 in the DFT code relaxed the atoms without spin, in a cell whose volume the potential had set, and HSE06 was run on the result. A gap lies between a cell's highest filled and lowest empty levels at Γ. The gap without tail states leaves about four orbitals per hundred atoms out of each band. The formation energy is from the elements' crystals, with no correction. The quench is many orders of magnitude faster than any real melt's, and the glass has no hydrogen or pores, so a deposited film may be denser or lighter. This composition may crystallise or unmix when it is really melted. In tests r²SCAN-D3 lowered the potential's resting cells by 20 to 75 meV/atom, so the potential's structures are approximate.", "check_against_measurements": "None of these values has been checked against measurements.", "atoms_in_the_cell": {"Ge": 11, "Se": 54, "Si": 14}, "shows_crystalline_order": false, "formation_energy_ev_per_atom": -0.272, "r2scan_gap_ev": 0.952, "r2scan_gap_without_tail_states_ev": 1.777, "hse06_gap_ev": 1.398, "hse06_gap_without_tail_states_ev": 2.325, "relaxation": {"converged": true, "steps": 21, "energy_change_ev": -1.756, "largest_force_left_ev_per_angstrom": 0.046}, "structure_from_the_learned_potential": {"cubic_cell_side_angstrom": 13.876, "positions_angstrom": {"Ge": [[6.744, 2.571, 4.093], [6.971, 4.378, 10.364], [3.638, 7.66, 1.284], [7.071, 2.537, 13.345], [9.528, 7.859, 6.994], [9.087, 10.864, 6.52], [1.895, 10.456, 8.004], [0.647, 10.009, 1.86], [12.202, 12.593, 11.177], [12.464, 1.703, 3.993], [8.796, 6.465, 3.929]], "Se": [[9.123, 1.615, 0.084], [11.531, 12.854, 13.642], [2.536, 2.951, 12.389], [8.297, 11.611, 11.454], [5.896, 11.469, 8.871], [0.449, 12.247, 7.386], [4.132, 1.014, 1.405], [13.048, 3.564, 9.566], [11.144, 6.217, 4.164], [1.906, 4.211, 1.694], [3.378, 6.719, 12.967], [0.466, 10.397, 13.396], [7.758, 13.514, 0.599], [1.729, 11.731, 3.164], [8.693, 9.541, 8.447], [7.722, 6.64, 9.713], [8.251, 0.659, 3.749], [4.765, 11.998, 12.525], [5.471, 6.336, 2.079], [12.092, 2.774, 12.852], [0.677, 0.551, 0.667], [2.487, 10.535, 10.333], [0.909, 1.387, 4.336], [8.456, 4.267, 2.921], [8.482, 8.475, 2.66], [9.801, 13.083, 6.861], [10.876, 6.115, 11.528], [3.536, 10.283, 6.305], [11.987, 3.153, 2.2], [6.436, 0.903, 7.029], [0.3, 0.196, 11.004], [7.317, 4.783, 12.786], [9.151, 3.354, 9.709], [1.571, 7.85, 2.45], [4.842, 9.706, 1.464], [10.766, 0.509, 10.254], [10.573, 9.376, 5.451], [7.333, 8.326, 13.08], [12.186, 10.006, 2.35], [7.695, 6.694, 5.984], [3.561, 0.148, 9.373], [12.821, 9.268, 9.284], [12.352, 11.368, 8.334], [5.688, 2.777, 1.541], [11.02, 2.67, 5.586], [0.602, 8.466, 7.844], [10.984, 6.191, 7.876], [12.066, 13.355, 3.325], [0.155, 5.99, 12.512], [8.33, 11.191, 1.412], [3.687, 12.597, 5.887], [10.74, 9.348, 12.855], [6.336, 1.196, 11.498], [7.124, 11.34, 5.301]], "Si": [[10.638, 4.037, 3.786], [12.542, 1.75, 10.865], [9.687, 5.549, 9.654], [6.799, 13.04, 12.421], [4.912, 13.192, 7.735], [1.988, 4.92, 13.39], [12.156, 10.726, 0.169], [2.298, 2.199, 0.668], [8.644, 10.222, 13.255], [12.54, 4.553, 11.544], [6.59, 8.213, 1.393], [0.438, 13.597, 2.812], [4.202, 12.034, 10.297], [7.844, 13.469, 5.723]]}}, "structure_relaxed_by_dft": {"cubic_cell_side_angstrom": 13.876, "positions_angstrom": {"Ge": [[6.732, 2.546, 3.985], [7.09, 4.012, 10.421], [3.864, 7.946, 1.385], [7.249, 2.223, 13.422], [9.454, 7.731, 7.01], [9.009, 10.745, 6.65], [1.4, 10.507, 8.068], [0.8, 10.061, 1.791], [12.35, 12.968, 11.158], [12.571, 1.664, 3.929], [8.635, 6.465, 3.882]], "Se": [[8.678, 0.617, 0.515], [11.83, 12.755, 13.459], [2.634, 3.39, 12.449], [8.323, 11.806, 11.599], [5.635, 11.254, 8.752], [13.401, 12.021, 7.702], [3.941, 1.309, 1.517], [13.181, 3.785, 9.512], [11.059, 6.247, 4.096], [1.759, 4.605, 1.687], [3.29, 7.228, 13.049], [0.664, 10.104, 13.296], [6.786, 13.15, 0.927], [1.974, 11.919, 2.794], [8.579, 9.346, 8.529], [7.661, 6.393, 9.733], [8.263, 0.635, 3.873], [4.511, 11.717, 12.396], [5.686, 6.527, 2.005], [12.2, 2.889, 12.747], [0.697, 0.896, 0.576], [2.172, 10.599, 10.29], [1.052, 1.426, 4.289], [8.567, 4.113, 2.985], [8.77, 8.507, 2.542], [9.709, 12.98, 6.948], [10.723, 6.064, 11.422], [2.887, 10.465, 6.238], [12.068, 3.223, 2.228], [6.341, 0.817, 7.042], [0.425, 0.363, 10.78], [8.07, 4.252, 12.79], [9.184, 3.239, 9.208], [1.888, 8.118, 2.709], [5.157, 9.941, 1.597], [10.814, 0.633, 10.213], [10.577, 9.31, 5.608], [7.474, 8.416, 12.986], [12.305, 10.065, 2.136], [7.622, 6.567, 6.031], [3.569, 0.143, 9.316], [12.929, 8.922, 9.882], [11.98, 11.172, 9.361], [5.733, 2.84, 1.495], [11.242, 2.65, 5.628], [0.171, 8.472, 7.911], [11.028, 6.181, 7.791], [12.261, 13.313, 3.148], [0.106, 6.299, 12.394], [9.27, 10.935, 1.354], [3.562, 12.667, 5.83], [10.981, 9.353, 12.397], [6.148, 1.06, 11.655], [7.062, 11.263, 5.363]], "Si": [[10.745, 4.039, 3.854], [12.635, 1.94, 10.729], [9.662, 5.409, 9.483], [6.507, 12.85, 12.561], [4.864, 13.094, 7.683], [1.952, 5.371, 13.401], [12.344, 10.555, 13.778], [2.254, 2.593, 0.691], [8.922, 10.2, 13.171], [12.547, 4.748, 11.513], [6.855, 8.389, 1.326], [0.604, 13.746, 2.653], [4.014, 11.955, 10.194], [7.774, 13.397, 5.774]]}}, "run_times": ["a learned potential's quench at 0.5 K/ps in LAMMPS, 4 melts to a run, 4 runs (400 atoms): 4,492 to 4,730 s each on 4 vCPUs (AMD EPYC, Intel Xeon).", "a learned potential's quench of 6 small cells in LAMMPS (79 atoms): 195 s on 4 vCPUs (AMD EPYC).", "r²SCAN-D3 relaxation, 6 runs (78 to 81 atoms): 136 to 505 s each on 16 vCPUs (AMD EPYC, Intel Xeon).", "r²SCAN-D3 single point, 6 runs (78 to 81 atoms): 13 to 20 s each on 16 vCPUs (Intel Xeon).", "HSE06 single point, 6 runs (78 to 81 atoms): 40 to 108 s each on 16 vCPUs (Intel Xeon)."]}